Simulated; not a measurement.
{"property": "segregation of a dopant, solute or vacancy to a planar fault", "host": "Ta", "host_structure": "bcc", "fault": "top of the slip by 1/2[1 -1 1] on (1 1 0)", "guest": "a vacancy of Ta", "series": ["Guests on sites of Ta at the top of the slip by 1/2[1 -1 1] on (1 1 0) in bcc Ta"], "definition": "A segregation energy is that of the cell with the guest at a site, less that with it at the reference, 10.6 Å from the fault's middle. A negative one means that the fault binds the guest. The crystal has slipped by 0.50 of the vector, where its energy is highest, so a negative one lowers the barrier to slip.", "method": "r²SCAN, with plane waves and PAW, in a fixed periodic cell of 108 sites, in which the faults lie 21 Å apart and the guest 9.3 Å from its images. The learned potential PET-MAD, which knows no charge, relaxed 15 starts, with the guest or its neighbours pushed off each site. r²SCAN relaxed every atom, from each ideal site, keeping each start's symmetry, with each atomic plane's centre held sideways. The plane waves faded out smoothly about a cutoff of 330 eV, with Gaussian smearing of 0.2 eV, and energies are taken to zero width. It was relaxed on 4×3×1 k-points, and its energy is on 7×6×2 (generalised). The DFT code's search for lower electronic states ran on each final structure, on the coarser mesh, and included magnetic ones. PBEsol and RPBE repeated the main sites as single points on r²SCAN's structures, at 300 and 300 eV. The structures were scaled by 0.993 for PBEsol and 1.010 for RPBE, which brings the pure host to that functional's own volume. There is no spin–orbit coupling, and no vibration or temperature. Neighbours are listed out to 3.49 Å, or to 1.22 times the nearest one's distance if that is more.", "known_errors": "These segregation energies haven't been checked against measurements. Wider or longer cells, or denser k-meshes, moved the energies of ten substitutional solutes in nonmagnetic elemental metals by 0.005 eV (5%) on average, and at most by 0.02. Larger cells weren't tried in compounds. A search with three times the starts and no symmetry changed one of 13 cases drawn at random, none of them an interstitial, by over 0.01 eV. That was Ni in TiN, by 0.06, which can leave its site in several directions. A metal's expansion is an estimate, corrected by the finer mesh's stress and a guessed stiffness, and can differ by 0.05 Å from its relaxed structure's.", "segregation_energy_on_the_site_nearest_the_fault's_middle_eV": {"r2SCAN": -0.626, "PBEsol": -0.617, "RPBE": -0.566}, "agreement": "The methods agree on the sign. They span 0.06, or 10% of their mean size.", "sites": [{"height_ang": -1.24, "segregation_energy_eV": {"r2SCAN": -0.626, "PBEsol": -0.617, "RPBE": -0.566}, "r2SCAN": {"without_the_guest": {"neighbours_ang": "6 Ta at 2.863, 2 Ta at 2.870, 2 Ta at 3.305, 2 Ta at 3.312", "bader_charge_e": -0.02}, "neighbours_ang": "1 Ta at 2.346, 1 Ta at 2.362, 2 Ta at 2.750, 2 Ta at 2.761, 1 Ta at 2.811, 1 Ta at 2.819, 2 Ta at 3.398, 2 Ta at 3.449", "segregation_on_the_coarser_mesh_eV": -0.569}}, {"height_ang": -3.59, "segregation_energy_eV": {"r2SCAN": -0.009, "PBEsol": -0.032, "RPBE": -0.028}, "r2SCAN": {"without_the_guest": {"neighbours_ang": "2 Ta at 2.848, 4 Ta at 2.862, 2 Ta at 2.870, 2 Ta at 3.292, 2 Ta at 3.305, 2 Ta at 3.312", "bader_charge_e": 0.02}, "neighbours_ang": "1 Ta at 2.692, 1 Ta at 2.697, 2 Ta at 2.720, 3 Ta at 2.728, 1 Ta at 2.732, 2 Ta at 3.376, 2 Ta at 3.384, 2 Ta at 3.392", "segregation_on_the_coarser_mesh_eV": -0.008}}, {"height_ang": -5.91, "segregation_energy_eV": {"r2SCAN": 0.054}, "r2SCAN": {"without_the_guest": {"neighbours_ang": "2 Ta at 2.848, 4 Ta at 2.862, 2 Ta at 2.867, 2 Ta at 3.292, 4 Ta at 3.307", "bader_charge_e": 0.01}, "neighbours_ang": "2 Ta at 2.679, 2 Ta at 2.699, 2 Ta at 2.712, 2 Ta at 2.721, 2 Ta at 3.368, 2 Ta at 3.391, 2 Ta at 3.399", "segregation_on_the_coarser_mesh_eV": 0.059}}, {"height_ang": -8.25, "segregation_energy_eV": {"r2SCAN": 0.017}, "r2SCAN": {"without_the_guest": {"neighbours_ang": "6 Ta at 2.862, 2 Ta at 2.867, 6 Ta at 3.306", "bader_charge_e": 0.0}, "neighbours_ang": "2 Ta at 2.695, 2 Ta at 2.699, 2 Ta at 2.705, 2 Ta at 2.715, 3 Ta at 3.389, 1 Ta at 3.392, 2 Ta at 3.402", "segregation_on_the_coarser_mesh_eV": 0.028}}, {"height_ang": -10.59, "role": "the reference", "stands_at_eV": 0.0, "r2SCAN": {"without_the_guest": {"neighbours_ang": "8 Ta at 2.862, 6 Ta at 3.305", "bader_charge_e": 0.0}, "neighbours_ang": "6 Ta at 2.695, 2 Ta at 2.708, 4 Ta at 3.389, 2 Ta at 3.401"}}], "relaxation_volume_at_the_reference_from_the_cell's_pressure_r2SCAN_ang3": -7.9, "clean_fault_r2SCAN": {"energy_mJ_per_m2": 765, "expansion_along_the_normal_ang": 0.14, "volume_for_each_site_ang3": 18.17}, "perfect_crystal_r2SCAN": {"space_group": "Im-3m (229)", "unstrained_cell_to_which_the_indices_refer": {"a_ang": 3.305, "b_ang": 3.305, "c_ang": 3.305, "alpha": 90.0, "beta": 90.0, "gamma": 90.0}, "bulk_modulus_at_fixed_shape_and_sites_GPa": 200}, "structures_r2SCAN": {"about": "The atoms are those nearest the guest, in Å from it, with z along the fault's normal.", "cell_ang": [[7.633, -5.397, 0.0], [1.908, 10.794, 0.0], [-1.431, 0.0, 21.175]], "at_a_height_of_-1.24_ang": ["Ta -0.821 2.198 -0.030", "Ta 0.829 -2.211 -0.040", "Ta -0.951 -1.263 -2.247", "Ta 0.953 1.265 -2.251", "Ta -1.387 -0.024 2.385", "Ta 1.381 0.031 2.392", "Ta 2.810 0.091 -0.039", "Ta -2.817 -0.087 -0.046", "Ta -1.963 1.366 -2.412", "Ta 1.965 -1.363 -2.414", "Ta -1.981 -2.820 0.031", "Ta 1.981 2.824 0.029", "Ta -0.469 -2.780 2.461", "Ta 0.474 2.778 2.466", "Ta 2.349 -2.686 2.398", "Ta -2.353 2.695 2.400", "Ta 0.022 3.980 -2.300", "Ta -0.023 -3.982 -2.301", "Ta 0.002 -0.002 -4.651", "Ta -3.812 2.701 -0.021", "Ta 3.833 1.352 -2.306", "Ta -3.831 -1.353 -2.308", "Ta -4.247 0.010 2.448", "Ta 3.345 2.664 2.526", "Ta -3.347 -2.672 2.523", "Ta -0.492 1.349 4.770", "Ta 0.495 -1.355 4.771"], "at_the_reference": ["Ta 0.904 1.277 2.192", "Ta -0.904 -1.277 -2.192", "Ta 0.904 1.279 -2.194", "Ta -0.904 -1.279 2.194", "Ta 2.697 -0.015 -0.004", "Ta -2.697 0.015 0.004", "Ta -0.911 2.550 0.003", "Ta 0.911 -2.550 -0.003", "Ta -1.957 1.385 -2.394", "Ta 1.957 -1.385 2.394", "Ta -1.957 1.386 2.397", "Ta 1.957 -1.386 -2.397", "Ta 1.965 2.776 0.000", "Ta -1.965 -2.776 0.000", "Ta 0.001 0.001 -4.635", "Ta -0.001 -0.001 4.635", "Ta 3.794 1.339 2.309", "Ta -3.794 -1.339 -2.309", "Ta -0.002 4.025 2.311", "Ta -0.002 4.026 -2.309", "Ta 3.795 1.339 -2.310", "Ta -3.795 -1.339 2.310", "Ta 0.002 -4.026 2.309", "Ta 0.002 -4.025 -2.311", "Ta 3.816 -2.699 0.000"]}, "run_times": ["r²SCAN relaxation of the perfect crystal, in the DFT code (1 atoms): 18 s on 8 vCPUs (AMD EPYC).", "r²SCAN single points of the perfect crystal, in the DFT code (9 atoms): 131 s on 8 vCPUs (AMD EPYC).", "r²SCAN relaxations and single points along a slip, in the DFT code (9 atoms): 742 s on 16 vCPUs (AMD EPYC).", "a search of a guest's sites and forms on the learned potential PET-MAD (108 atoms): 40 s on 16 vCPUs (AMD EPYC).", "r²SCAN runs of the wide cell without a guest, in the DFT code, 2 runs (108 atoms): 191 to 974 s each on 16 vCPUs (AMD EPYC).", "r²SCAN relaxation and single point of a guest at one site, in the DFT code, 5 runs (107 atoms): 2,888 to 4,314 s each on 16 vCPUs (AMD EPYC, AMD EPYC 9755, Intel Xeon 6975P-C).", "PBEsol search for the perfect crystal's volume, in the DFT code (1 atoms): 7 s on 8 vCPUs (AMD EPYC).", "PBEsol single points on r²SCAN's structures, in the DFT code, 3 runs (107 atoms): 1,054 to 2,886 s each on 16 vCPUs (Intel Xeon, Intel Xeon 6975P-C).", "RPBE search for the perfect crystal's volume, in the DFT code (1 atoms): 6 s on 8 vCPUs (AMD EPYC).", "RPBE single points on r²SCAN's structures, in the DFT code, 3 runs (107 atoms): 801 to 5,046 s each on 16 vCPUs (AMD EPYC, Intel Xeon)."]}